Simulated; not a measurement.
{"formula": "LaMnNiC2", "space_group": "I-4m2", "property": "plasma frequency and Fermi velocity", "method": {"name": "r²SCAN", "program": "The DFT code and BoltzTraP2 26.3.1", "known_error": "In our tests on 28 metals, its plasma frequencies missed the measured ones by 13% in the median and were mostly too high, most of all in the magnets Fe and FeSn, at 1.7 and 2.6 times the measured."}, "notes": ["BoltzTraP2 interpolated the bands from 278 irreducible k-points. The sums over the Fermi surface are at 300 K, without spin–orbit coupling. The plasma frequency is Drude's, unscreened. All electrons are taken to have one mean free path λ, which isn't calculated. Correlations that make electrons heavier are left out."], "caution": "The crystal's structure or ground state is in some doubt; see the notes after the results.", "values": {"plasma_frequency_eV": 3.58, "rms_fermi_velocity_1e5_m_per_s": 3.9, "resistivity_times_mean_free_path_1e-16_ohm_m2": 15.5, "lowest_plasma_frequency_eV": 3.58, "highest_plasma_frequency_eV": 3.59, "resistivity_times_mean_free_path_along_best_axis_1e-16_ohm_m2": 13.9, "resistivity_times_mean_free_path_along_worst_axis_1e-16_ohm_m2": 16.4}, "structure": {"cell": {"a": 3.407, "c": 10.69}, "sites": [["La", "2a", 0, 0, 0], ["Mn", "2c", 0, 0.5, 0.25], ["Ni", "2d", 0, 0.5, 0.75], ["C", "4e", 0, 0, 0.3392]], "relaxed_in": "r²SCAN", "starting_structure": "a guess, made by putting other elements into a known structure and scaling its cell"}, "ground_state": {"method": "r²SCAN", "program": "dft", "energy_above_hull_meV_per_atom": 178, "magnetic_order": "none"}, "notes_on_the_results": {"notes": ["The plasma frequency is 3.58 eV in the ab plane and 3.59 along c, with a root mean square of 3.58. On their own k-mesh, these sums have 0.40 states per eV and atom at the Fermi level.", "The resistivity times λ is 16.4 × 10⁻¹⁶ Ω m² in the ab plane and 13.9 along c, with a harmonic mean of 15.5.", "The remaining notes are on the crystal's structure and ground state.", "The crystal's relaxation moved far from the starting structure."]}, "run_times": {"this_property": ["r²SCAN single point with band energies, 3 runs (5 atoms, 800 k-points): from 11 s (bands at 117 k-points) to 26 s (bands at 320 k-points) on 4 vCPUs (AMD EPYC), summing to 53 s.", "BoltzTraP2, band interpolation and Boltzmann transport, 2 runs (5 atoms, 4 bands): 4 s (117 irreducible k-points) and 4 s (278 irreducible k-points) on 4 vCPUs (AMD EPYC).", "Together these used 4.1 vCPU-minutes."]}}